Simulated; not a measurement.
{"formula": "Ag3BiCd2O6", "space_group": "C2/m", "property": "dielectric response", "method": {"name": "r²SCAN perturbation theory, at 0 K", "program": "dft", "known_error": "In our tests against measurements, in r²SCAN, electronic permittivities were typically 5% off (81 crystals)."}, "notes": ["HSE06, or a U, can also open a gap in a crystal that is really a metal, and an insulator's response then doesn't apply to it.", "The remaining notes are on the crystal's structure and ground state.", "The ground state's two gaps alone don't show whether spin–orbit coupling has inverted the bands.", "r²SCAN puts Cu's and Ag's filled d levels too high, so such a compound's gap is typically 0.8 to 1.5 eV too narrow, and can close."], "values": {"static_permittivity": null, "electronic_permittivity": null, "ionic_permittivity": null, "refractive_index": null, "principal_refractive_indices": null, "birefringence": null, "reflectance_below_the_gap": null, "electronic_polarisability_Å3_per_formula_unit": null, "static_permittivity_tensor": null, "electronic_permittivity_tensor": null, "born_charges_e": null, "infrared_active_frequencies_cm-1": null, "permittivity_that_each_adds": null, "other_optical_frequencies_cm-1": null, "highest_polar_longitudinal_frequency_cm-1": null}, "structure": {"cell": {"a": 5.835, "b": 10.142, "c": 6.689, "beta": 107.87}, "sites": [["Ag", "2a", 0, 0, 0], ["Ag", "4g", 0, 0.3494, 0], ["Bi", "2d", 0, 0.5, 0.5], ["Cd", "4h", 0, 0.1669, 0.5], ["O", "4i", 0.1289, 0, 0.3253], ["O", "8j", 0.0924, 0.3453, 0.325]], "relaxed_in": "r²SCAN", "starting_structure": "a guess, made by putting other elements into another crystal's structure, and relaxing or resizing it with learned potentials"}, "ground_state": {"method": "r²SCAN", "program": "dft", "energy_above_hull_meV_per_atom": 0, "magnetic_order": "none"}, "notes_on_the_results": {"notes": ["No permittivity is given. In r²SCAN the crystal has no gap, so it screens a steady field completely.", "The crystal has no gap in r²SCAN, and a separate run found one of 0.75 eV in HSE06. Band gap in HSE06, with spin–orbit coupling: 0.76 eV, against 0.75 eV without it. With it the least direct gap is 0.83 eV."]}}